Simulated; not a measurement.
{"material": "Cc Ga₂Se₃(010) on Pm-3m TlCl(110)", "family": "junctions of semiconductors and insulators", "design": {"substrate": "TlCl", "film": "Ga2Se3", "fit": 1}, "method": "One abrupt interface between two stoichiometric slabs in vacuum, at 0 K, with the film strained to the substrate. Indices are on the axes of each space group's standard setting. Each crystal was relaxed beforehand in r²SCAN+rVV10 in VASP. The learned potential PET-MAD ranked its faces and endings, and with D3 chose the arrangement, and but for magnetic metals and some other magnets set the film's thinning and inner displacements and each slab's far face, which DFT holds as they are. r²SCAN+rVV10 in our DFT code (PAW, 480 eV, dipole correction) relaxed up to 6 Å on each side of the interface, and the same atoms of each slab alone, for up to three pairs of endings. The values are those of the pair with the highest work of separation less the cost of its two cuts, which is the potential's less what the bare slabs gain in DFT. Band edges are those of the unstrained bulk crystals in HSE06, plus any spin–orbit shift, lined up by the atoms' potentials in each slab's middle, and followed to the interface along any field there. The spin–orbit shifts of TlCl are HSE06's own, on that build. They're how far the whole zone's edges move, against the mean potential, when the coupling is turned on. The spin–orbit shifts of Ga₂Se₃ are from r²SCAN in VASP.", "check_against_measurements": {"summary": "The valence offsets were compared with published measurements on 103 pairs, whatever face was measured, and the conduction offsets on 40, many of them derived from measured gaps. They were 0.91 and 0.93 eV off (root mean square). Half of the valence offsets were within 0.38 eV, but 19 missed by over 1 eV, and the worst by 3.9 eV. Sorted afterwards, those with a face that is said to be made neutral by a partly filled plane, or with a warning of a field, did no better than predicting no change, and those with a gap of over 6 eV were about 1.2 eV off. The work and the dipole are unchecked. About a fifth of the library was added after this comparison: most of its magnets, ordered alloys and semimetals, every crystal of over 24 atoms, and those with Pr, Nd or a noble gas.", "properties": {"valence offset": {"bar": "missed, with a mean error in a change of 0.92 eV, against a bar of 0.35 and 1.76 for predicting no change", "least_change_taken_as_resolved": "0.95 eV"}, "conduction offset": {"bar": "missed, with a mean error in a change of 0.70 eV, against a bar of 0.35 and 1.42 for predicting no change", "least_change_taken_as_resolved": "0.95 eV"}}}, "known_limit": "Our DFT code often warns that a k-mesh, which is shifted off Γ, lacks the crystal's symmetry. For 107 bulk crystals with that warning, the HSE06 gaps were within 0.1 eV of VASP's. Its effect on the slabs is untested.", "warnings": ["Nothing tests how far the two crystals would react in time, or whether this interface could be grown. Other faces, endings or oxygen contents can give very different values."], "caution": "Some of these results are doubtful; see the notes after them.", "substrate": {"formula": "TlCl", "space_group": "Pm-3m", "lattice_lengths_A": [3.796, 3.796, 3.796], "face": "(110)", "cells_in_the_ending": 1, "outer_planes_before_relaxing": "TlCl, TlCl at 2.7 Å", "on_the_relaxed_bare_face": "each element's outermost atom lies at a depth of 0.0 Å for Tl and 0.0 Å for Cl", "hse06_gap_eV": 2.22, "r2scan_rvv10_gap_without_spin_orbit_coupling_eV": 2.37, "spin_orbit_coupling_included": true, "bare_ionisation_energy_eV": 6.02, "bare_electron_affinity_eV": 3.8}, "film": {"formula": "Ga2Se3", "space_group": "Cc", "lattice_lengths_A": [6.68, 11.665, 6.658], "face": "(010)", "cells_in_the_ending": 1, "outer_planes_before_relaxing": "GaSe₂, Ga₂Se₂ at 2.0 Å", "on_the_relaxed_bare_face": "each element's outermost atom lies at a depth of 0.0 Å for Se and 0.6 Å for Ga", "note": "The lattice lengths are the unstrained crystal's, and the bare levels the strained film's.", "hse06_gap_eV": 2.06, "r2scan_rvv10_gap_without_spin_orbit_coupling_eV": 1.6, "spin_orbit_coupling_included": true, "bare_ionisation_energy_eV": 5.76, "bare_electron_affinity_eV": 3.71}, "fit": "1 cell of Ga₂Se₃(010) on 2 of TlCl(110), with [100] along [1-11], in 40.8 Å² and 68 atoms; the film is strained by −0.9% and −2.4% in the plane and +1.0% along its normal", "values": {"valence_offset_eV": 1.11, "conduction_offset_eV": 0.94, "work_of_separation_J_per_m2": 0.58, "shortest_distance_across_A": 2.35, "interface_dipole_eV": 0.85, "alignment": "staggered (type II), with the lower conduction edge in TlCl and the higher valence edge in Ga₂Se₃"}, "standard_errors": {}, "definitions": {"valence_offset_eV": "The film's valence edge less the substrate's.", "conduction_offset_eV": "The film's conduction edge less the substrate's.", "work_of_separation_J_per_m2": "The energy to part the interface into two relaxed slabs, with the film still strained.", "shortest_distance_across_A": "The shortest distance between an atom of the substrate and one of the film.", "interface_dipole_eV": "How far joining raises the film's levels against the substrate's, from where a common vacuum level puts them."}, "search": ["the learned potential PET-MAD, with D3's dispersion, relaxed 32 placings, and has a work of separation of 0.54 J/m² for this one", "TlCl ends, before relaxing and in one cell of its face, in TlCl, TlCl at 2.7 Å", "Ga₂Se₃ ends, before relaxing and in one cell of its face, in GaSe₂, Ga₂Se₂ at 2.0 Å"], "other_endings": [], "bonding": "shortest distance across 2.35 Å (Ga–Cl, the film's atom first); contacts within 1.17 times their covalent radii and 0.7 Å of both atoms' shortest: Ga–Cl 2.5 per nm² at 2.35 Å, Se–Tl 4.9 per nm² at 3.08–3.10 Å", "structure": {"cell_A": [[3.796, 5.369, 0.0], [-3.796, 5.369, 0.0], [0.0, 0.0, 56.0]], "symbols": "Tl Cl Tl Cl Tl Cl Tl Cl Tl Cl Tl Cl Tl Cl Tl Cl Tl Cl Tl Cl Tl Cl Tl Cl Tl Cl Tl Cl Se Se Ga Se Ga Ga Se Ga Se Se Se Se Ga Se Ga Ga Se Ga Se Se Se Se Ga Se Ga Ga Se Ga Se Se Se Se Ga Se Ga Ga Se Ga Se Se", "substrate_atoms": 28, "positions_from_the_learned_potential_A": [[3.79, 5.37, 7.51], [1.89, 2.69, 7.58], [0.0, 2.68, 10.2], [-1.9, 5.37, 10.14], [0.0, 0.0, 12.95], [1.9, 2.68, 12.95], [-0.0, 2.68, 15.63], [-1.9, 5.37, 15.63], [0.0, 0.0, 18.32], [1.9, 2.68, 18.32], [0.04, 2.68, 20.97], [-1.89, 5.37, 20.93], [-3.69, 5.33, 23.77], [1.89, 2.72, 23.61], [-0.01, 5.37, 7.51], [1.89, 8.06, 7.58], [0.0, 8.05, 10.2], [1.9, 5.37, 10.14], [-0.0, 5.37, 12.95], [1.9, 8.05, 12.95], [-0.0, 8.05, 15.63], [1.9, 5.37, 15.63], [-0.0, 5.37, 18.32], [1.9, 8.05, 18.32], [-0.07, 8.04, 21.02], [1.9, 5.46, 21.08], [-0.06, 5.24, 23.83], [1.9, 7.57, 24.71], [1.75, 7.08, 48.49], [-1.79, 7.01, 48.33], [-0.06, 0.73, 47.87], [-0.05, 4.43, 46.48], [1.86, 2.96, 46.37], [-1.95, 2.86, 46.4], [-0.02, 9.79, 46.15], [0.1, 5.74, 44.43], [2.02, 7.06, 44.37], [-2.03, 6.94, 44.35], [-0.13, 4.26, 42.48], [0.14, 9.72, 42.47], [1.99, 3.07, 42.43], [1.87, 7.13, 40.59], [-0.04, 0.24, 40.5], [-0.04, 5.61, 40.45], [-1.93, 7.12, 40.36], [-1.8, 3.07, 38.52], [0.14, 4.35, 38.48], [-0.14, 9.63, 38.46], [1.76, 6.95, 36.6], [-1.76, 7.03, 36.58], [0.09, 0.39, 36.54], [-0.03, 4.44, 34.7], [1.86, 2.92, 34.61], [-1.94, 2.93, 34.56], [-0.03, 9.81, 34.47], [0.1, 5.76, 32.63], [2.04, 7.04, 32.59], [-2.03, 6.94, 32.58], [-0.14, 4.26, 30.71], [0.12, 9.74, 30.74], [2.0, 3.07, 30.65], [1.89, 7.12, 28.8], [-0.03, 0.19, 28.72], [-0.03, 5.66, 28.72], [-1.94, 7.12, 28.59], [-1.93, 3.17, 26.82], [0.14, 4.28, 26.8], [-0.18, 9.69, 26.69]], "relaxed_positions_A": [[3.79, 5.37, 7.51], [1.89, 2.69, 7.58], [0.0, 2.68, 10.2], [-1.9, 5.37, 10.14], [0.0, 0.0, 12.95], [1.9, 2.68, 12.95], [0.0, 2.68, 15.63], [-1.9, 5.37, 15.63], [0.0, 0.0, 18.32], [1.9, 2.68, 18.32], [0.04, 2.69, 21.0], [-1.88, 5.39, 20.91], [-3.66, 5.33, 23.76], [1.88, 2.74, 23.59], [-0.01, 5.37, 7.51], [1.89, 8.06, 7.58], [0.0, 8.05, 10.2], [1.9, 5.37, 10.14], [0.0, 5.37, 12.95], [1.9, 8.05, 12.95], [0.0, 8.05, 15.63], [1.9, 5.37, 15.63], [0.0, 5.37, 18.32], [1.9, 8.05, 18.32], [-0.07, 8.04, 21.04], [1.89, 5.47, 21.08], [-0.07, 5.25, 23.82], [1.9, 7.53, 24.67], [1.75, 7.08, 48.46], [-1.79, 7.0, 48.3], [-0.07, 0.72, 47.85], [-0.05, 4.42, 46.46], [1.86, 2.95, 46.34], [-1.96, 2.85, 46.38], [-0.03, 9.78, 46.13], [0.1, 5.74, 44.4], [2.01, 7.05, 44.34], [-2.04, 6.93, 44.32], [-0.14, 4.25, 42.46], [0.13, 9.71, 42.44], [1.99, 3.06, 42.41], [1.86, 7.12, 40.56], [-0.04, 0.23, 40.48], [-0.04, 5.61, 40.42], [-1.94, 7.12, 40.34], [-1.81, 3.06, 38.49], [0.13, 4.34, 38.46], [-0.14, 9.62, 38.44], [1.76, 6.94, 36.57], [-1.77, 7.03, 36.55], [0.09, 0.38, 36.52], [-0.04, 4.43, 34.67], [1.85, 2.92, 34.59], [-1.94, 2.92, 34.53], [-0.04, 9.8, 34.45], [0.09, 5.75, 32.61], [2.03, 7.03, 32.57], [-2.04, 6.93, 32.55], [-0.14, 4.25, 30.68], [0.12, 9.73, 30.7], [2.0, 3.06, 30.63], [1.89, 7.11, 28.77], [-0.03, 0.17, 28.69], [-0.03, 5.65, 28.68], [-1.94, 7.11, 28.56], [-1.94, 3.16, 26.79], [0.14, 4.28, 26.75], [-0.17, 9.69, 26.65]], "largest_force_eV_per_A": 0.048}, "notes_on_the_results": {"warnings": ["The comparison with measurements had no search of the whole zone, and took every spin–orbit shift from r²SCAN, so it doesn't test how the edges of TlCl are found here."]}, "run_times": ["structure search with the learned potential PET-MAD and D3 (68 atoms): 133 s on 16 vCPUs (AMD EPYC).", "r²SCAN+rVV10 potentials and edges of a bulk crystal in our DFT code, 2 runs (2 to 10 atoms): 4 to 39 s each on 16 vCPUs (AMD EPYC).", "HSE06 band edges of a bulk crystal in our DFT code, 2 runs (2 to 10 atoms): 4 to 19 s each on 16 vCPUs (AMD EPYC).", "r²SCAN+rVV10 relaxation of a slab in our DFT code, 3 runs (28 to 68 atoms): 54 to 216 s each on 16 vCPUs (AMD EPYC, Intel Xeon).", "r²SCAN+rVV10 single point of a slab in our DFT code, 3 runs (28 to 68 atoms): 23 to 92 s each on 16 vCPUs (AMD EPYC).", "HSE06 band edges of TlCl, at listed points and over the zone, in our DFT code (2 atoms): 6 s on 16 vCPUs (AMD EPYC).", "HSE06 band edges of TlCl over the zone, without and with spin–orbit coupling, each started from r²SCAN, in our DFT code (2 atoms): 19 s on 16 vCPUs (Intel Xeon).", "HSE06 band edges of Ga₂Se₃, at listed points and over the zone, in our DFT code (10 atoms): 22 s on 16 vCPUs (AMD EPYC)."]}